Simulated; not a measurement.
{"material": "P4₂/mnm IrO₂(101) on P-62m CaAgAs(10-10)", "family": "metals on semiconductors and insulators", "design": {"substrate": "CaAgAs", "film": "IrO2", "fit": 1}, "method": "One abrupt interface between two stoichiometric slabs in vacuum, at 0 K, with the film strained to the substrate. Indices are on the axes of each space group's standard setting. Each crystal was relaxed beforehand in r²SCAN+rVV10 in VASP. The learned potential PET-MAD ranked its faces and endings, and with D3 chose the arrangement, and but for magnetic metals and some other magnets set the film's thinning and inner displacements and each slab's far face, which DFT holds as they are. r²SCAN+rVV10 in our DFT code (PAW, 480 eV, dipole correction) relaxed up to 6 Å on each side of the interface, and the same atoms of each slab alone, for up to three pairs of endings. The values are those of the pair with the highest work of separation less the cost of its two cuts, which is the potential's less what the bare slabs gain in DFT. Band edges are those of the unstrained bulk crystals in HSE06, plus any spin–orbit shift, lined up by the atoms' potentials in each slab's middle, and followed to the interface along any field there. The spin–orbit shifts of CaAgAs are HSE06's own, on that build. They're how far the whole zone's edges move, against the mean potential, when the coupling is turned on.", "check_against_measurements": {"summary": "The barriers were compared with published measurements on 249 pairs, whatever face was measured and with a pair's two barriers related by its measured gap, and were 0.45 eV off for electrons and 0.53 for holes (root mean square), with the largest misses on wide gaps. Their differences between two substrates under one metal beat predicting none, though for electrons only narrowly without the gaps of over 5 eV, but those between two metals on one substrate didn't: they were 0.44 eV off against 0.38, though 70% of those measured at 0.2 eV or more had the right sign. The works were compared with those of 62 pairs, mostly from liquid drops on ceramics or glass and then raised by 28% (the median by which the solid metals' calculated surface energies exceed their liquids' measured surface tensions), and were 0.76 J/m² too high on average, most of all on nitrides, SiC and diamond, and their differences were worse than predicting none (1.04 against 0.54 J/m²). The dipole is unchecked. Where two metals' barriers were calculated to differ by 0.65 eV or more, the measured difference was typically a third of that, so a ranking of metals is the calculation's, and may not hold in real contacts. The 25 electron barriers that were calculated at 0.6 eV or less, with 1.5 eV or more for holes, were 0.5 eV too low on average. About a fifth of the library was added after this comparison: most of its magnets, ordered alloys and semimetals, every crystal of over 24 atoms, and those with Pr, Nd or a noble gas. Eleven electron barriers with those metals, seven of them Cr's, were then 0.77 eV off, or 0.43 without Cr on BN, which was 2.2 eV too low. Three more were stopped unfinished.", "properties": {"electron barrier": {"bar": "missed, with an error in a change of substrate of 0.63 eV, against a bar of 0.40 and 1.31 for predicting no change", "least_change_taken_as_resolved": "0.65 eV"}, "hole barrier": {"bar": "missed, with an error in a change of substrate of 0.80 eV, against a bar of 0.40 and 1.71 for predicting no change", "least_change_taken_as_resolved": "0.8 eV"}}, "failed": {"a barrier's change between two metals on one substrate": "an error of 0.44 eV, against a bar of 0.40 and 0.38 for predicting no change", "work of separation": "an error in a change of 1.04 J/m², against a bar of 0.45 and 0.54 for predicting no change"}}, "known_limit": "Against measurements of liquid metals on crystals with a gap, this method's works of separation did worse than predicting no change. They are those of ideal, clean faces, and can be many times the measured ones, above all on diamond, SiC and nitrides.", "warnings": ["Nothing tests how far the two crystals would react in time, or whether this interface could be grown. Other faces, endings or oxygen contents can give very different values."], "caution": "Some of these results are doubtful; see the notes after them.", "substrate": {"formula": "CaAgAs", "space_group": "P-62m", "lattice_lengths_A": [7.18, 7.18, 4.264], "face": "(10-10)", "cells_in_the_ending": 1, "outer_planes_before_relaxing": "Ag, As at 0.5 Å, Ca at 1.0 Å, Ca at 2.1 Å", "on_the_relaxed_bare_face": "each element's outermost atom lies at a depth of 0.0 Å for Ag, 0.3 Å for As and 0.6 Å for Ca", "hse06_gap_eV": 0.06, "r2scan_rvv10_gap_without_spin_orbit_coupling_eV": 0.1, "spin_orbit_coupling_included": true, "bare_ionisation_energy_eV": 3.73, "bare_electron_affinity_eV": 3.67}, "film": {"formula": "IrO2", "space_group": "P4_2/mnm", "lattice_lengths_A": [4.47, 4.47, 3.159], "face": "(101)", "cells_in_the_ending": 1, "outer_planes_before_relaxing": "O₂, Ir₂ at 0.8 Å, O₂ at 1.6 Å, O₂ at 2.6 Å", "on_the_relaxed_bare_face": "each element's outermost atom lies at a depth of 0.0 Å for O and 0.8 Å for Ir", "note": "The lattice lengths are the unstrained crystal's, and the bare levels the strained film's.", "bare_work_function_eV": 5.47}, "fit": "4 cells of IrO₂(101) on 3 of CaAgAs(10-10), with [010] along [0001], in 91.9 Å² and 228 atoms; the film is strained by −1.6% and −4.6% in the plane and +2.6% along its normal", "values": {"electron_barrier_eV": 0.16, "hole_barrier_eV": -0.1, "work_of_separation_J_per_m2": 2.03, "shortest_distance_across_A": 1.98, "interface_dipole_eV": 1.64}, "standard_errors": {"electron_barrier_eV": 0.2, "hole_barrier_eV": 0.2, "interface_dipole_eV": 0.2}, "definitions": {"electron_barrier_eV": "The substrate's conduction edge less the Fermi level.", "hole_barrier_eV": "The Fermi level less the substrate's valence edge.", "work_of_separation_J_per_m2": "The energy to part the interface into two relaxed slabs, with the film still strained.", "shortest_distance_across_A": "The shortest distance between an atom of the substrate and one of the film.", "interface_dipole_eV": "How far joining raises the film's levels against the substrate's, from where a common vacuum level puts them.", "standard_errors": "Rough allowances for tied endings, a field in a slab, charge in r²SCAN's bands or a semimetal's gap on the k-mesh. They aren't statistical, and leave out the method's own error."}, "search": ["the learned potential PET-MAD, with D3's dispersion, relaxed 48 placings of 3 pairs of endings, and has a work of separation of 2.16 J/m² for this one", "CaAgAs ends, before relaxing and in one cell of its face, in Ag, As at 0.5 Å, Ca at 1.0 Å, Ca at 2.1 Å", "IrO₂ ends, before relaxing and in one cell of its face, in O₂, Ir₂ at 0.8 Å, O₂ at 1.6 Å, O₂ at 2.6 Å"], "other_endings": ["in the same DFT with CaAgAs ending in CaAgAs, Ag at 1.6 Å, As at 2.1 Å, Ca at 2.6 Å, which ranks 0.10 J/m² behind: electron barrier 0.17 eV, hole barrier −0.11 eV, dipole +2.02 eV and work of separation 1.93 J/m², with a bare ionisation energy of 3.34 eV for CaAgAs and O–As nearest across (its joined cell's furthest atom, of Ag, moved 0.96 Å; less sure, for charge in r²SCAN's own bands and a negative barrier)", "in the same DFT with CaAgAs ending in Ca, As at 0.5 Å, Ag at 1.0 Å, CaAgAs at 2.6 Å, which ranks 0.31 J/m² behind: electron barrier −0.05 eV, hole barrier 0.11 eV, dipole +2.98 eV and work of separation 1.71 J/m², with a bare ionisation energy of 2.61 eV for CaAgAs and O–As nearest across (its joined cell's furthest atom, of Ca, moved 1.83 Å; less sure, for charge in r²SCAN's own bands, a negative barrier, a rearranged joined cell and the start of a reaction or of mixing)"], "bonding": "shortest distance across 1.98 Å (O–As, the film's atom first); contacts within 1.17 times their covalent radii and 0.7 Å of both atoms' shortest: O–As 1.1 per nm² at 1.98 Å, O–Ca 6.5 per nm² at 2.15–2.47 Å, O–Ag 4.4 per nm² at 2.26–2.42 Å, Ir–As 4.4 per nm² at 2.42–2.64 Å, Ir–Ag 4.4 per nm² at 2.58–3.07 Å", "structure": {"cell_A": [[4.264, 0.0, 0.0], [0.0, 21.541, 0.0], [0.0, 0.0, 50.4]], "symbols": "Ca Ag As Ag As Ca Ca As Ag Ca Ag As Ag As Ca Ca As Ag Ca Ag As Ag As Ca Ca As Ag Ca Ag As Ag As Ca Ca As Ag Ca Ag As Ag As Ca Ca As Ag Ca Ag As Ag As Ca Ca As Ag Ca Ag As Ag As Ca Ca As Ag Ca Ag As Ag As Ca Ca As Ag Ca Ag As Ag As Ca Ca As Ag Ca Ag As Ag As Ca Ca As Ag Ca Ag As Ag As Ca Ca As Ag Ca Ag As Ag As Ca Ca As Ag O O Ir Ir O O O O Ir Ir O O O O Ir Ir O O O O Ir Ir O O O O Ir Ir O O O O Ir Ir O O O O Ir Ir O O O O Ir Ir O O O O Ir Ir O O O O Ir Ir O O O O Ir Ir O O O O Ir Ir O O O O Ir Ir O O O O Ir Ir O O O O Ir Ir O O O O Ir Ir O O O O Ir Ir O O O O Ir Ir O O O O Ir Ir O O O O Ir Ir O O", "substrate_atoms": 108, "positions_from_the_learned_potential_A": [[4.26, 2.9, 6.99], [2.13, 5.59, 7.16], [0.0, 7.19, 6.9], [2.13, 0.9, 8.45], [2.13, 3.57, 8.9], [4.26, 5.73, 9.5], [4.26, 2.07, 10.55], [2.13, 7.18, 11.07], [2.13, 4.49, 11.56], [0.0, 6.56, 13.11], [2.13, 1.8, 13.11], [0.0, 3.59, 13.11], [2.13, 4.49, 14.66], [2.13, 0.0, 15.18], [0.0, 2.1, 15.68], [0.0, 5.69, 16.75], [2.13, 3.59, 17.25], [2.13, 0.9, 17.77], [0.0, 2.97, 19.33], [2.13, 5.39, 19.33], [0.0, 7.18, 19.33], [2.13, 0.9, 20.88], [2.13, 3.59, 21.4], [0.0, 5.69, 21.9], [0.0, 2.1, 22.97], [2.13, 7.18, 23.47], [2.13, 4.49, 23.99], [4.24, 6.56, 25.52], [2.19, 1.84, 25.54], [0.05, 3.58, 25.55], [2.22, 4.49, 27.11], [2.24, 21.46, 27.5], [0.12, 2.14, 28.22], [4.16, 5.83, 29.26], [2.08, 3.57, 29.64], [2.4, 0.83, 29.85], [4.26, 10.08, 6.99], [2.13, 12.77, 7.16], [0.0, 14.37, 6.9], [2.13, 8.08, 8.45], [2.13, 10.75, 8.9], [4.26, 12.91, 9.5], [4.26, 9.25, 10.55], [2.13, 14.36, 11.07], [2.13, 11.67, 11.56], [0.0, 13.74, 13.11], [2.13, 8.98, 13.11], [0.0, 10.77, 13.11], [2.13, 11.67, 14.66], [2.13, 7.18, 15.18], [0.0, 9.28, 15.68], [0.0, 12.88, 16.75], [2.13, 10.77, 17.25], [2.13, 8.08, 17.77], [0.0, 10.15, 19.33], [2.13, 12.57, 19.33], [0.0, 14.36, 19.33], [2.13, 8.08, 20.88], [2.13, 10.77, 21.4], [0.0, 12.88, 21.9], [0.0, 9.28, 22.97], [2.13, 14.36, 23.47], [2.13, 11.67, 23.99], [4.23, 13.8, 25.47], [2.09, 9.02, 25.5], [4.2, 10.8, 25.5], [2.02, 11.67, 26.98], [2.06, 7.19, 27.48], [4.15, 9.34, 28.08], [4.15, 12.74, 29.0], [2.11, 10.83, 29.54], [1.99, 8.26, 29.83], [4.26, 17.26, 6.99], [2.13, 19.95, 7.16], [0.0, 0.01, 6.9], [2.13, 15.26, 8.45], [2.13, 17.93, 8.9], [4.26, 20.09, 9.5], [4.26, 16.43, 10.55], [2.13, 21.54, 11.07], [2.13, 18.85, 11.56], [0.0, 20.92, 13.11], [2.13, 16.16, 13.11], [0.0, 17.95, 13.11], [2.13, 18.85, 14.66], [2.13, 14.36, 15.18], [0.0, 16.47, 15.68], [0.0, 20.06, 16.75], [2.13, 17.95, 17.25], [2.13, 15.26, 17.77], [0.0, 17.33, 19.33], [2.13, 19.75, 19.33], [0.0, 21.54, 19.33], [2.13, 15.26, 20.88], [2.13, 17.95, 21.4], [0.0, 20.06, 21.9], [0.0, 16.47, 22.97], [2.13, 21.54, 23.47], [2.13, 18.85, 23.99], [0.06, 20.92, 25.53], [2.14, 16.24, 25.53], [0.03, 17.93, 25.64], [2.21, 18.77, 27.13], [2.07, 14.37, 27.44], [4.19, 16.31, 28.44], [0.22, 20.05, 29.24], [2.37, 17.99, 30.15], [1.9, 14.66, 29.9], [2.43, 5.58, 43.49], [1.92, 2.88, 43.5], [1.22, 4.4, 42.63], [3.13, 1.71, 42.62], [4.08, 3.29, 41.79], [0.26, 5.98, 41.79], [2.45, 1.91, 40.78], [1.9, 4.6, 40.78], [1.09, 0.81, 39.98], [3.26, 3.5, 39.98], [4.05, 5.08, 39.12], [0.3, 2.39, 39.12], [2.44, 3.67, 38.15], [1.91, 0.98, 38.15], [1.11, 2.58, 37.32], [3.24, 5.27, 37.31], [4.06, 1.46, 36.45], [0.27, 4.14, 36.47], [2.38, 5.47, 35.53], [1.94, 2.78, 35.52], [1.1, 4.31, 34.67], [3.2, 1.64, 34.65], [4.07, 3.17, 33.79], [0.25, 5.86, 33.86], [2.27, 1.88, 32.85], [1.99, 4.54, 32.9], [1.12, 6.06, 32.07], [3.2, 3.38, 31.92], [4.11, 4.91, 31.2], [0.04, 2.1, 30.99], [2.43, 0.19, 43.49], [1.92, 19.04, 43.5], [1.22, 20.56, 42.63], [3.13, 17.87, 42.62], [4.08, 19.44, 41.79], [0.26, 0.59, 41.79], [2.45, 18.07, 40.78], [1.9, 20.76, 40.78], [1.09, 16.97, 39.98], [3.26, 19.66, 39.98], [4.05, 21.24, 39.12], [0.3, 18.55, 39.12], [2.44, 19.83, 38.15], [1.91, 17.14, 38.15], [1.11, 18.73, 37.32], [3.24, 21.43, 37.31], [4.08, 17.6, 36.45], [0.28, 20.3, 36.47], [2.37, 0.09, 35.53], [1.95, 18.94, 35.52], [1.08, 20.48, 34.66], [3.23, 17.79, 34.65], [4.04, 19.36, 33.81], [0.19, 0.46, 33.86], [2.27, 18.02, 32.91], [1.88, 20.73, 32.85], [0.95, 0.71, 31.98], [3.06, 19.53, 31.96], [3.96, 21.07, 31.05], [4.21, 18.24, 30.83], [2.43, 16.35, 43.49], [1.92, 13.65, 43.5], [1.22, 15.17, 42.63], [3.13, 12.48, 42.62], [4.08, 14.06, 41.79], [0.26, 16.75, 41.79], [2.45, 12.68, 40.78], [1.9, 15.37, 40.78], [1.09, 11.58, 39.98], [3.26, 14.27, 39.98], [4.05, 15.86, 39.12], [0.3, 13.16, 39.12], [2.44, 14.44, 38.15], [1.91, 11.75, 38.15], [1.11, 13.35, 37.32], [3.24, 16.04, 37.31], [4.07, 12.23, 36.46], [0.29, 14.92, 36.45], [2.4, 16.24, 35.52], [1.97, 13.55, 35.51], [1.13, 15.11, 34.63], [3.27, 12.41, 34.64], [4.14, 13.93, 33.84], [0.21, 16.6, 33.77], [2.45, 12.62, 32.81], [2.04, 15.35, 32.82], [1.09, 16.82, 31.87], [3.35, 14.16, 31.94], [4.19, 15.59, 30.8], [0.35, 12.99, 31.09], [2.43, 10.96, 43.49], [1.92, 8.27, 43.5], [1.22, 9.79, 42.63], [3.13, 7.09, 42.62], [4.08, 8.67, 41.79], [0.26, 11.36, 41.79], [2.45, 7.29, 40.78], [1.9, 9.99, 40.78], [1.09, 6.2, 39.98], [3.26, 8.89, 39.98], [4.05, 10.47, 39.12], [0.3, 7.78, 39.12], [2.44, 9.06, 38.15], [1.91, 6.37, 38.15], [1.11, 7.96, 37.32], [3.24, 10.66, 37.31], [4.07, 6.84, 36.47], [0.29, 9.54, 36.46], [2.42, 10.86, 35.51], [1.96, 8.17, 35.53], [1.14, 9.73, 34.65], [3.24, 7.03, 34.68], [4.13, 8.55, 33.86], [0.32, 11.28, 33.79], [2.4, 7.25, 32.89], [2.05, 9.93, 32.87], [1.18, 11.41, 31.91], [3.33, 8.75, 32.0], [4.22, 10.16, 31.14], [0.21, 7.46, 30.99]], "relaxed_positions_A": [[4.26, 2.9, 6.99], [2.13, 5.59, 7.16], [0.0, 7.19, 6.9], [2.13, 0.9, 8.45], [2.13, 3.57, 8.9], [4.26, 5.73, 9.5], [4.26, 2.07, 10.55], [2.13, 7.18, 11.07], [2.13, 4.49, 11.56], [0.0, 6.56, 13.11], [2.13, 1.8, 13.11], [0.0, 3.59, 13.11], [2.13, 4.49, 14.66], [2.13, 0.0, 15.18], [0.0, 2.1, 15.68], [0.0, 5.69, 16.75], [2.13, 3.59, 17.25], [2.13, 0.9, 17.77], [0.0, 2.97, 19.33], [2.13, 5.39, 19.33], [0.0, 7.18, 19.33], [2.13, 0.9, 20.88], [2.13, 3.59, 21.4], [0.0, 5.69, 21.9], [0.0, 2.1, 22.97], [2.13, 7.18, 23.47], [2.13, 4.49, 23.99], [4.25, 6.51, 25.52], [2.18, 1.79, 25.55], [0.04, 3.54, 25.55], [2.2, 4.47, 27.09], [2.22, 21.43, 27.53], [0.11, 2.16, 28.24], [4.16, 5.8, 29.28], [2.08, 3.6, 29.67], [2.4, 0.82, 29.88], [4.26, 10.08, 6.99], [2.13, 12.77, 7.16], [0.0, 14.37, 6.9], [2.13, 8.08, 8.45], [2.13, 10.75, 8.9], [4.26, 12.91, 9.5], [4.26, 9.25, 10.55], [2.13, 14.36, 11.07], [2.13, 11.67, 11.56], [0.0, 13.74, 13.11], [2.13, 8.98, 13.11], [0.0, 10.77, 13.11], [2.13, 11.67, 14.66], [2.13, 7.18, 15.18], [0.0, 9.28, 15.68], [0.0, 12.88, 16.75], [2.13, 10.77, 17.25], [2.13, 8.08, 17.77], [0.0, 10.15, 19.33], [2.13, 12.57, 19.33], [0.0, 14.36, 19.33], [2.13, 8.08, 20.88], [2.13, 10.77, 21.4], [0.0, 12.88, 21.9], [0.0, 9.28, 22.97], [2.13, 14.36, 23.47], [2.13, 11.67, 23.99], [4.24, 13.76, 25.5], [2.09, 8.97, 25.51], [4.21, 10.78, 25.49], [2.04, 11.65, 26.97], [2.08, 7.15, 27.49], [4.16, 9.29, 28.06], [4.13, 12.6, 29.07], [2.04, 10.71, 29.56], [2.0, 8.14, 29.86], [4.26, 17.26, 6.99], [2.13, 19.95, 7.16], [0.0, 0.01, 6.9], [2.13, 15.26, 8.45], [2.13, 17.93, 8.9], [4.26, 20.09, 9.5], [4.26, 16.43, 10.55], [2.13, 21.54, 11.07], [2.13, 18.85, 11.56], [0.0, 20.92, 13.11], [2.13, 16.16, 13.11], [0.0, 17.95, 13.11], [2.13, 18.85, 14.66], [2.13, 14.36, 15.18], [0.0, 16.47, 15.68], [0.0, 20.06, 16.75], [2.13, 17.95, 17.25], [2.13, 15.26, 17.77], [0.0, 17.33, 19.33], [2.13, 19.75, 19.33], [0.0, 21.54, 19.33], [2.13, 15.26, 20.88], [2.13, 17.95, 21.4], [0.0, 20.06, 21.9], [0.0, 16.47, 22.97], [2.13, 21.54, 23.47], [2.13, 18.85, 23.99], [0.05, 20.89, 25.55], [2.14, 16.19, 25.56], [0.04, 17.89, 25.66], [2.21, 18.77, 27.11], [2.09, 14.32, 27.49], [4.18, 16.25, 28.49], [0.2, 20.04, 29.26], [2.41, 17.97, 30.2], [1.84, 14.59, 29.96], [2.42, 5.65, 43.53], [1.92, 2.95, 43.53], [1.22, 4.47, 42.66], [3.12, 1.78, 42.66], [4.08, 3.36, 41.83], [0.26, 6.05, 41.82], [2.45, 1.98, 40.82], [1.9, 4.67, 40.82], [1.09, 0.88, 40.02], [3.26, 3.57, 40.02], [4.05, 5.15, 39.16], [0.3, 2.46, 39.16], [2.44, 3.74, 38.19], [1.91, 1.05, 38.19], [1.11, 2.65, 37.35], [3.24, 5.34, 37.35], [4.05, 1.52, 36.49], [0.28, 4.21, 36.49], [2.39, 5.52, 35.57], [1.93, 2.82, 35.57], [1.11, 4.36, 34.7], [3.2, 1.69, 34.68], [4.09, 3.21, 33.82], [0.28, 5.93, 33.89], [2.29, 1.89, 32.89], [1.99, 4.57, 32.94], [1.11, 6.09, 32.07], [3.2, 3.41, 31.95], [4.09, 4.94, 31.25], [0.05, 2.1, 31.09], [2.42, 0.26, 43.53], [1.92, 19.11, 43.53], [1.22, 20.63, 42.66], [3.12, 17.93, 42.66], [4.08, 19.51, 41.83], [0.26, 0.66, 41.82], [2.45, 18.13, 40.82], [1.9, 20.83, 40.82], [1.09, 17.04, 40.02], [3.26, 19.73, 40.02], [4.05, 21.31, 39.16], [0.3, 18.62, 39.16], [2.44, 19.9, 38.19], [1.91, 17.21, 38.19], [1.11, 18.8, 37.35], [3.24, 21.5, 37.35], [4.08, 17.67, 36.48], [0.28, 20.36, 36.5], [2.38, 0.14, 35.57], [1.95, 18.99, 35.57], [1.09, 20.52, 34.7], [3.22, 17.84, 34.68], [4.04, 19.41, 33.84], [0.21, 0.51, 33.89], [2.25, 18.06, 32.97], [1.89, 20.74, 32.9], [0.95, 0.73, 32.05], [3.09, 19.53, 31.98], [3.98, 21.09, 31.08], [4.26, 18.25, 30.84], [2.42, 16.42, 43.53], [1.92, 13.72, 43.53], [1.22, 15.24, 42.66], [3.12, 12.55, 42.66], [4.08, 14.13, 41.83], [0.26, 16.82, 41.82], [2.45, 12.75, 40.82], [1.9, 15.44, 40.82], [1.09, 11.65, 40.02], [3.26, 14.34, 40.02], [4.05, 15.92, 39.16], [0.3, 13.23, 39.16], [2.44, 14.51, 38.19], [1.91, 11.82, 38.19], [1.11, 13.42, 37.35], [3.24, 16.11, 37.35], [4.07, 12.29, 36.5], [0.29, 14.99, 36.48], [2.4, 16.3, 35.56], [1.97, 13.61, 35.56], [1.12, 15.17, 34.66], [3.26, 12.46, 34.69], [4.13, 14.0, 33.88], [0.16, 16.63, 33.76], [2.47, 12.66, 32.86], [2.02, 15.38, 32.86], [1.11, 16.85, 31.9], [3.36, 14.2, 32.01], [4.17, 15.63, 30.83], [0.38, 13.06, 31.12], [2.42, 11.03, 43.53], [1.92, 8.34, 43.53], [1.22, 9.85, 42.66], [3.12, 7.16, 42.66], [4.08, 8.74, 41.83], [0.26, 11.43, 41.82], [2.45, 7.36, 40.82], [1.9, 10.06, 40.82], [1.09, 6.26, 40.02], [3.26, 8.96, 40.02], [4.05, 10.54, 39.16], [0.3, 7.85, 39.16], [2.44, 9.13, 38.19], [1.91, 6.44, 38.19], [1.11, 8.03, 37.35], [3.24, 10.73, 37.35], [4.06, 6.91, 36.5], [0.29, 9.61, 36.49], [2.43, 10.91, 35.55], [1.95, 8.22, 35.57], [1.14, 9.78, 34.69], [3.24, 7.08, 34.69], [4.15, 8.58, 33.86], [0.33, 11.35, 33.84], [2.42, 7.27, 32.89], [2.05, 9.97, 32.93], [1.2, 11.45, 31.95], [3.33, 8.82, 32.04], [4.22, 10.22, 31.22], [0.18, 7.51, 31.04]], "largest_force_eV_per_A": 0.066}, "notes_on_the_results": {"warnings": ["The Fermi level has reached r²SCAN's own valence band, whose carriers hold it back, so the barriers are less sure. The edges are read just behind the relaxed atoms.", "A negative barrier's size isn't reliable, since the edges were corrected after the charge had settled, and the k-mesh misses the band's extremum. It means that there is little or no barrier, and that the other is about the gap.", "The comparison with measurements had no search of the whole zone, and took every spin–orbit shift from r²SCAN, so it doesn't test how the edges of CaAgAs are found here."]}, "run_times": ["structure search with the learned potential PET-MAD and D3 (228 atoms): 898 s on 16 vCPUs (AMD EPYC).", "r²SCAN+rVV10 potentials and edges of a bulk crystal in our DFT code (9 atoms): 6 s on 16 vCPUs (AMD EPYC).", "HSE06 band edges of a bulk crystal in our DFT code (9 atoms): 12 s on 16 vCPUs (AMD EPYC).", "r²SCAN+rVV10 relaxation of a slab in our DFT code, 7 runs (108 to 228 atoms): 337 to 4,295 s each on 16 vCPUs (Intel Xeon).", "r²SCAN+rVV10 single point of a slab in our DFT code, 3 runs (228 atoms): 411 to 678 s each on 60 vCPUs (AMD EPYC, Intel Xeon).", "r²SCAN+rVV10 single point of a slab in our DFT code, 4 runs (108 to 120 atoms): 135 to 1,173 s each on 16 vCPUs (AMD EPYC, Intel Xeon).", "HSE06 band edges of CaAgAs, at listed points and over the zone, in our DFT code (9 atoms): 65 s on 16 vCPUs (Intel Xeon).", "HSE06 band edges of CaAgAs over the zone, without and with spin–orbit coupling, each started from r²SCAN, in our DFT code (9 atoms): 1,268 s on 16 vCPUs (Intel Xeon)."]}